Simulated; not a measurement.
{"step": "CCN* → CN* + C*", "face": "Mo₃Si(110)", "method": "r²SCAN+rVV10 single points in two plane-wave PAW programs, our DFT code and VASP 6.6.1 (at 600 eV, mostly on its GW or hard potentials, with real-space projectors and from a rough start in RPBE), on a saddle and the minima on its two sides, as rev-vdW-DF2 made them from a learned potential's path. They share the slab of 72 atoms, the k-mesh and the smearing. Both values are without spin, so that they can be compared. rev-vdW-DF2 found no moment at the saddle, though r²SCAN may have a lower, magnetic state. The minima needn't be the lowest states of the reactants and products, and a star marks what is adsorbed. This tests the programs, and says nothing of the functional's own error.", "bonded": {"before": "C to 3 Mo and 1 Si; C to 1 Mo", "top": "C to 3 Mo and 1 Si; C to 1 Mo", "after": "C to 3 Mo and 1 Si; C to 1 Mo"}, "top_above_the_minimum_before_it_eV": {"our DFT code": 1.218, "VASP": 1.212, "difference": "0.006 eV, 0.5% of their mean size"}, "top_above_the_minimum_after_it_eV": {"our DFT code": 0.79, "VASP": 0.791, "difference": "0.001 eV, 0.1% of their mean size"}, "run_times": ["r²SCAN+rVV10 single point on a slab in our DFT code, with a search for lower electronic states, 3 runs (75 atoms): 153 to 386 s each on 16 vCPUs (AMD EPYC, Intel Xeon)."]}